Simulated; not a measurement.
{"formula": "Sr4Hf3IrO12", "space_group": "P-1", "property": "Bader charges", "method": {"name": "r²SCAN, with Bader's analysis of the density", "program": "our DFT code", "known_error": "In our tests on over 100 crystals, our DFT code's and VASP's mean charges of an element differed by 0.01 e in the median, and by about 0.3 e at most, in perchlorates, where our DFT code's match a calculation with all the electrons."}, "notes": ["Sites are numbered by element in the order of the structure's list, and are given only where an element's atoms differ by 0.05 e or more.", "A Bader charge is not an oxidation state: in a salt it's usually smaller, and in an alloy it also counts how the atoms share the space.", "Our own script averages the atoms' charges, and gives any maximum of the density on a bond between two like atoms of a non-metal or metalloid to those atoms.", "Electrons between the atoms, as in an electride, count as an atom's unless the density has a maximum there.", "The values leave out spin–orbit coupling.", "The remaining notes are on the crystal's structure and ground state.", "Without a U, r²SCAN can turn an insulating oxide or halide with moments into a metal.", "The magnetic orders were compared without spin–orbit coupling, which is strong on Ir, and can change which is lowest.", "r²SCAN can give a metal moments that are too large, or that the real one lacks, and can choose the wrong order."], "caution": "The crystal's structure or ground state is in some doubt; see the notes after the results.", "values": {"mean_charges_e": {"Sr": 1.62, "Hf": 2.67, "Ir": 1.79, "O": -1.36}, "charges_of_unlike_sites_e": {"O1": -1.43, "O2": -1.43, "O3": -1.28, "O4": -1.3, "O5": -1.43, "O6": -1.28}, "mean_basin_volumes_Å3": {"Sr": 16.1, "Hf": 9.7, "Ir": 12.1, "O": 13.4}}, "structure": {"cell": {"a": 5.724, "b": 5.728, "c": 8.111, "alpha": 89.91, "beta": 90.11, "gamma": 90.4}, "sites": [["Sr", "2i", 0.0231, 0.5016, 0.2571], ["Sr", "2i", 0.4819, 0.0042, 0.7439], ["Hf", "1a", 0, 0, 0], ["Hf", "1b", 0, 0, 0.5], ["Hf", "1e", 0.5, 0.5, 0], ["Ir", "1h", 0.5, 0.5, 0.5], ["O", "2i", 0.0055, 0.9402, 0.7496], ["O", "2i", 0.2062, 0.2945, 0.9677], ["O", "2i", 0.2387, 0.2722, 0.531], ["O", "2i", 0.2681, 0.7661, 0.4714], ["O", "2i", 0.2946, 0.7943, 0.028], ["O", "2i", 0.4876, 0.4422, 0.2545]], "relaxed_in": "r²SCAN", "starting_structure": "a guess, made by putting other elements into another crystal's structure, and relaxing or resizing it with learned potentials"}, "ground_state": {"method": "r²SCAN", "program": "our DFT code", "energy_above_hull_meV_per_atom": 10, "magnetic_order": "ferromagnetic", "kind_of_order_is_decided_in_this_method": false}, "notes_on_the_results": {"notes": ["The remaining notes are on the crystal's structure and ground state.", "The magnetic order is undecided, since the lowest states are too close to rank with confidence.", "Spin–orbit coupling takes the ground state's density of states at the Fermi level from 0.09 to 0.11 per eV per atom.", "Spin–orbit coupling takes the ground state's largest spin moment from 0.47 to 0.27 μB."]}, "run_times": {"this_property": ["Our DFT code, r²SCAN single point with Bader charges (20 atoms, 360 k-points, spin-polarised): 3.7 min on 16 vCPUs (AMD EPYC)."]}}